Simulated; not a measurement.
{"property": "nucleation of a metal on a surface: a small cluster, flat against heaped", "metal": "Zn", "atoms": 4, "substrate": "monolayer WSe₂", "series": ["Zn clusters on monolayer WSe₂, by the number of atoms", "Clusters of 4 atoms on monolayer WSe₂, by the metal", "Clusters of 4 Zn atoms, by the substrate"], "slab": "It's one free-standing layer. Its cell has 48 atoms.", "method": "Plane-wave PAW DFT, with a dipole correction, a 2×2 k-mesh and 0.03 eV of Gaussian smearing, from which the energies are extrapolated to none. r²SCAN+rVV10 (cutoff 450 eV) chose the structures. PBEsol (420 eV) and rev-vdW-DF2 (420 eV) relaxed those again wherever they give a value, with no wider search. Each of these has its own lattice constant. HSE06+D3(BJ) (420 eV) gives single points on r²SCAN+rVV10's structures. In the DFT code each final energy had a search for lower electronic states with collinear spins, which doesn't try every magnetic order. There is no spin–orbit, zero-point or thermal term, and no vibrations were calculated. The free atom is in each method's lowest state, which needn't be the real atom's.", "search": "The learned potentials PET-MAD-S v1.6.0 and PET-OMat-S v1.0.0 (with D3) and a third one relaxed 450 random, grown and altered starts, and any that split or came within 4.3 Å of its periodic image was dropped. r²SCAN+rVV10 at 450 eV on a 1×1 k-mesh shifted off Γ began to relax 18 of their low structures, and went on with 9, of which 4 had the full settings. A potential also chose some of the relaxations' steps, but every structure here ends on DFT's own forces (at most 0.06 eV/Å, or 0.08 in the other relaxed methods).", "definitions": "A cluster is heaped if an atom sits on top of others, or stands over 1.2 Å above one and clearly further from the slab, so an upright one counts. Any other is called flat, and can be tilted, puckered or even three-dimensional. Either may be a saddle. One under which a bond of the slab has parted counts apart, as reacted. Reactions, alloying and defects weren't searched for. But for their difference, the energies are of the lower of flat and heaped, and a positive binding is a gain.", "known_errors": "This method missed our own marks against measurements. In r²SCAN+rVV10, dimers' binding on metals had a median error of 47% (0.09 eV; always guessing the measured median gives 34%), too strong in 6 of 14, with the right sign in 10 of 11 changes over 0.1 eV. Lone atoms' binding, nearly all on metals, had a median error of 26% (0.53 eV; always guessing the measured median gives 15%), too strong in 21 of 26, with the right sign in 48 of 62 changes over 0.1 eV. Whether the flat cluster of six is the lower gave the observed wetting in 50 of 59 pairs, and wrongly said 'wets' in 9 and 'does not wet' in 0, while guessing that metals alone are wetted gets 50. No nitride, silica or passivated face was among these. A search of twice the effort from another seed, on 25 random pairs of this sort, ended over 0.1 eV lower for 8 of 129 structures and as much higher for 1 (by at most 1.2 eV, or 11% of that one's binding against free atoms). It found 6 forms that the first hadn't, and missed 3. With a denser mesh (and a metal one layer thicker) or a wider sheet, the binding per atom of 12 clusters of four against free atoms moved by at most 0.09 eV (2%). Heaped less flat moved by at most 0.11 eV (10% of its mean size), but for one case whose new search missed the lowest heap, by 2.0 eV.", "energies_eV": {"heaped less flat, for the whole cluster (positive if flat is lower)": {"r²SCAN+rVV10": -0.21, "PBEsol": -0.22, "rev-vdW-DF2": -0.11, "HSE06+D3(BJ)": 0.0}, "binding per atom, against lone adatoms": {"r²SCAN+rVV10": 0.32, "PBEsol": 0.34, "rev-vdW-DF2": 0.15, "HSE06+D3(BJ)": 0.05}, "binding of the last atom, against a lone adatom": {"r²SCAN+rVV10": 0.51, "PBEsol": 0.51, "rev-vdW-DF2": 0.23}, "energy per atom over the bulk metal": {"r²SCAN+rVV10": 1.19, "PBEsol": 1.11, "rev-vdW-DF2": 0.81}, "binding per atom, against free atoms": {"r²SCAN+rVV10": 0.5, "PBEsol": 0.48, "rev-vdW-DF2": 0.3, "HSE06+D3(BJ)": 0.48}, "binding against two clusters, of 2 and 2 atoms": {"r²SCAN+rVV10": 0.87, "PBEsol": 0.85, "rev-vdW-DF2": 0.43, "HSE06+D3(BJ)": 0.42}}, "agreement_on_the_sign": {"heaped less flat, for the whole cluster (positive if flat is lower)": "too close to tell, as a value is within 0.05 eV of zero", "binding per atom, against lone adatoms": "all 4 methods agree"}, "structures_in_r²SCAN+rVV10": {"surface_cell_ang": [[13.2, 0.0], [6.6, 11.43]], "flat": {"shape": "planar", "raised_atoms": 0, "distances_between_neighbours_ang": [2.6, 2.61, 2.61, 2.62], "each_atom's_nearest_in_the_slab_ang": ["Se 3.10, Se 3.31, Se 3.37", "Se 3.31", "Se 3.07, Se 3.47, Se 3.48", "Se 3.09, Se 3.38"], "heights_over_the_clean_slab's_highest_atom_but_H_ang": [2.63, 2.87, 2.71, 2.71], "largest_move_of_a_slab_atom_but_H_ang": 0.02, "bader_charge_e": 0.26, "atoms'_Hirshfeld_moments_muB": [0.0, 0.0, 0.0, 0.0], "moment_of_the_cell_muB": 0.0, "highest_filled_and_lowest_empty_level_on_the_mesh_from_the_vacuum_eV": [-4.79, -3.49], "binding_within_the_cluster_lifted_off_and_frozen_eV": 0.66, "binding_of_that_frozen_cluster_to_the_slab_eV": 1.12, "distance_to_its_periodic_image_ang": 8.1, "atoms_from_its_middle_ang": ["Zn 0.07 -0.49 -0.10", "Zn -0.46 -3.04 0.14", "Zn -1.10 1.84 -0.02", "Zn 1.49 1.69 -0.02"], "nearest_slab_atoms_ang": ["Se 0.14 1.13 -2.74", "Se 0.15 -4.58 -2.73", "Se -1.51 -1.71 -2.73", "Se 1.79 -1.72 -2.72", "Se 3.44 1.13 -2.73", "Se -3.16 1.13 -2.73", "Se -1.50 3.99 -2.73", "Se 1.79 3.99 -2.72"]}, "heaped": {"shape": "three-dimensional", "raised_atoms": 1, "distances_between_neighbours_ang": [2.59, 2.59, 2.59, 2.64, 2.64, 2.64], "each_atom's_nearest_in_the_slab_ang": ["Se 3.41", "Se 3.40", "Se 3.40", "Se 5.23"], "heights_over_the_clean_slab's_highest_atom_but_H_ang": [3.04, 3.04, 3.03, 5.21], "largest_move_of_a_slab_atom_but_H_ang": 0.03, "bader_charge_e": 0.13, "atoms'_Hirshfeld_moments_muB": [0.0, 0.0, 0.0, 0.0], "moment_of_the_cell_muB": 0.0, "highest_filled_and_lowest_empty_level_on_the_mesh_from_the_vacuum_eV": [-5.41, -3.51], "binding_within_the_cluster_lifted_off_and_frozen_eV": 1.44, "binding_of_that_frozen_cluster_to_the_slab_eV": 0.55, "distance_to_its_periodic_image_ang": 10.6, "atoms_from_its_middle_ang": ["Zn -1.30 -0.74 -0.54", "Zn 1.29 -0.75 -0.54", "Zn 0.01 1.49 -0.55", "Zn 0.00 0.01 1.63"], "nearest_slab_atoms_ang": ["Se 0.01 -0.01 -3.60", "Se -3.28 -0.01 -3.58", "Se -1.63 2.85 -3.58", "Se 1.66 2.85 -3.58", "Se 1.67 -2.86 -3.58", "Se -1.64 -2.86 -3.58", "Se 3.31 -0.01 -3.58"]}}, "states_in_HSE06+D3(BJ)": {"flat": {"moment_of_the_cell_muB": 0.0, "highest_filled_and_lowest_empty_level_on_the_mesh_from_the_vacuum_eV": [-4.72, -3.19]}, "heaped": {"moment_of_the_cell_muB": 0.0, "highest_filled_and_lowest_empty_level_on_the_mesh_from_the_vacuum_eV": [-5.45, -3.24]}, "clean slab": {"band_edges_from_the_vacuum_on_a_3x3_mesh_through_Gamma_eV": [-5.48, -3.44]}, "D3's_part_of_heaped_less_flat_which_can_jump_with_coordination_eV": 0.34}, "lone_adatom": {"binding_against_the_free_atom_eV": {"r²SCAN+rVV10": 0.18, "PBEsol": 0.14, "rev-vdW-DF2": 0.15, "HSE06+D3(BJ)": 0.43}, "in_r²SCAN+rVV10": {"each_atom's_nearest_in_the_slab_ang": ["Se 3.43"], "heights_over_the_clean_slab's_highest_atom_but_H_ang": [2.86], "largest_move_of_a_slab_atom_but_H_ang": 0.01, "bader_charge_e": 0.05, "atoms'_Hirshfeld_moments_muB": [0.0], "moment_of_the_cell_muB": 0.0, "highest_filled_and_lowest_empty_level_on_the_mesh_from_the_vacuum_eV": [-5.57, -3.47]}}, "free_atom's_unpaired_electrons": {"r²SCAN+rVV10": 0.0, "PBEsol": 0.0, "rev-vdW-DF2": 0.0, "HSE06+D3(BJ)": 0.0}, "bulk_metal_cohesive_energy_eV": {"r²SCAN+rVV10": 1.69, "PBEsol": 1.58, "rev-vdW-DF2": 1.1}, "clean_slab_in_r²SCAN+rVV10": {"band_edges_from_the_vacuum_on_a_3x3_mesh_through_Gamma_eV": [-5.35, -3.64]}, "other_runs": "Those of the lone adatom, the clean slab and the other references are in this pair's record of two atoms, and each smaller cluster's in its own.", "run_times": ["relaxations with a learned potential, and not DFT, 5 runs (52 atoms): 1 to 5 s each on one shared H100.", "search for a cluster's structures on the learned potential PET-MAD-S v1.6.0 (52 atoms): 204 s on 8 vCPUs (AMD EPYC).", "search for a cluster's structures on the learned potential PET-OMat-S v1.0.0 (52 atoms): 110 s on 8 vCPUs (Intel Xeon).", "r²SCAN+rVV10 points of a first look at a cluster, in the DFT code, 6 runs (52 atoms): 108 to 212 s each on 8 vCPUs (AMD EPYC, AMD EPYC 9755, Intel Xeon).", "r²SCAN+rVV10 points of a first look at a cluster (first steps chosen on PET-MAD-S v1.6.0, corrected to them), in the DFT code, 5 runs (52 atoms): 127 to 176 s each on 8 vCPUs (AMD EPYC, AMD EPYC 9755, Intel Xeon).", "r²SCAN+rVV10 points of a first look at a cluster (first steps chosen on PET-OMat-S v1.0.0, corrected to them), in the DFT code, 7 runs (52 atoms): 128 to 353 s each on 8 vCPUs (AMD EPYC, AMD EPYC 9755, Intel Xeon).", "r²SCAN+rVV10 points that relax a cluster (first steps chosen on PET-OMat-S v1.0.0, corrected to them), in the DFT code, 4 runs (52 atoms): 91 to 136 s each on 8 vCPUs (AMD EPYC, Intel Xeon).", "r²SCAN+rVV10 points that relax a cluster, in the DFT code, 4 runs (52 atoms): 65 to 117 s each on 8 vCPUs (AMD EPYC, Intel Xeon).", "r²SCAN+rVV10 points that relax a cluster (first steps chosen on PET-MAD-S v1.6.0, corrected to them), in the DFT code (52 atoms): 67 s on 8 vCPUs (Intel Xeon).", "r²SCAN+rVV10 points that relax a cluster, with the search for lower states, in the DFT code, 3 runs (52 atoms): 387 to 1,097 s each on 16 vCPUs (AMD EPYC, Intel Xeon).", "r²SCAN+rVV10 points that relax a cluster, with the search for lower states (first steps chosen on PET-OMat-S v1.0.0, corrected to them), in the DFT code (52 atoms): 978 s on 16 vCPUs (Intel Xeon).", "PBEsol points that relax a cluster, with the search for lower states, in the DFT code, 2 runs (52 atoms): 109 to 119 s each on 16 vCPUs (Intel Xeon).", "rev-vdW-DF2 points that relax a cluster, with the search for lower states, in the DFT code, 2 runs (52 atoms): 223 to 249 s each on 16 vCPUs (Intel Xeon).", "HSE06+D3(BJ) single point of a cluster on its slab, with the search for lower states, in the DFT code, 2 runs (52 atoms): 1,069 to 2,011 s each on 32 vCPUs (Intel Xeon).", "r²SCAN+rVV10 single points of a cluster lifted off its slab, with the search for lower states, in the DFT code, 2 runs (4 atoms): 95 to 162 s each on 8 vCPUs (Intel Xeon)."]}